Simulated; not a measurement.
{"material": "P4₂/nmc HfO₂(101) on R-3 Ba₂BiSbO₆(0001)", "family": "junctions of semiconductors and insulators", "design": {"substrate": "Ba2BiSbO6", "film": "HfO2 P4_2/nmc", "fit": 1}, "method": "One abrupt interface between two stoichiometric slabs in vacuum, at 0 K, with the film strained to the substrate. Indices are on the axes of each space group's standard setting. Each crystal was relaxed beforehand in r²SCAN+rVV10 in VASP. The learned potential PET-MAD ranked its faces and endings, and with D3 chose the arrangement, and but for magnetic metals and some other magnets set the film's thinning and inner displacements and each slab's far face, which DFT holds as they are. r²SCAN+rVV10 in our DFT code (PAW, 480 eV, dipole correction) relaxed up to 6 Å on each side of the interface, and the same atoms of each slab alone, for up to three pairs of endings. The values are those of the pair with the highest work of separation less the cost of its two cuts, which is the potential's less what the bare slabs gain in DFT. Band edges are those of the unstrained bulk crystals in HSE06, plus any spin–orbit shift, lined up by the atoms' potentials in each slab's middle, and followed to the interface along any field there. The spin–orbit shifts of Ba₂BiSbO₆ are HSE06's own, on that build. They're how far the whole zone's edges move, against the mean potential, when the coupling is turned on. The spin–orbit shifts of HfO₂ are from r²SCAN in VASP.", "check_against_measurements": {"summary": "The valence offsets were compared with published measurements on 103 pairs, whatever face was measured, and the conduction offsets on 40, many of them derived from measured gaps. They were 0.91 and 0.93 eV off (root mean square). Half of the valence offsets were within 0.38 eV, but 19 missed by over 1 eV, and the worst by 3.9 eV. Sorted afterwards, those with a face that is said to be made neutral by a partly filled plane, or with a warning of a field, did no better than predicting no change, and those with a gap of over 6 eV were about 1.2 eV off. The work and the dipole are unchecked. About a fifth of the library was added after this comparison: most of its magnets, ordered alloys and semimetals, every crystal of over 24 atoms, and those with Pr, Nd or a noble gas.", "properties": {"valence offset": {"bar": "missed, with a mean error in a change of 0.92 eV, against a bar of 0.35 and 1.76 for predicting no change", "least_change_taken_as_resolved": "0.95 eV"}, "conduction offset": {"bar": "missed, with a mean error in a change of 0.70 eV, against a bar of 0.35 and 1.42 for predicting no change", "least_change_taken_as_resolved": "0.95 eV"}}}, "warnings": ["Nothing tests how far the two crystals would react in time, or whether this interface could be grown. Other faces, endings or oxygen contents can give very different values."], "caution": "Some of these results are doubtful; see the notes after them.", "substrate": {"formula": "Ba2BiSbO6", "space_group": "R-3", "lattice_lengths_A": [6.066, 6.066, 14.669], "face": "(0001)", "cells_in_the_ending": 2, "outer_planes_before_relaxing": "Bi, Ba₂O₆ at 1.3 Å, Sb₂ at 2.4 Å", "on_the_relaxed_bare_face": "each element's outermost atom lies at a depth of 0.0 Å for Bi, 1.0 Å for O, 1.1 Å for Ba and 2.2 Å for Sb", "hse06_gap_eV": 2.59, "r2scan_rvv10_gap_without_spin_orbit_coupling_eV": 2.34, "spin_orbit_coupling_included": true, "bare_ionisation_energy_eV": 3.98, "bare_electron_affinity_eV": 1.38}, "film": {"formula": "HfO2", "space_group": "P4_2/nmc", "lattice_lengths_A": [3.564, 3.564, 5.152], "face": "(101)", "cells_in_the_ending": 1, "outer_planes_before_relaxing": "O₂, Hf₂ at 0.9 Å, O₂ at 1.6 Å, O₂ at 3.1 Å", "on_the_relaxed_bare_face": "each element's outermost atom lies at a depth of 0.0 Å for O and 0.9 Å for Hf", "note": "The lattice lengths are the unstrained crystal's, and the bare levels the strained film's.", "hse06_gap_eV": 6.3, "r2scan_rvv10_gap_without_spin_orbit_coupling_eV": 5.16, "spin_orbit_coupling_included": true, "bare_ionisation_energy_eV": 8.49, "bare_electron_affinity_eV": 2.18}, "fit": "3 cells of HfO₂(101) on 2 of Ba₂BiSbO₆(0001), with [10-1] along [2-1-10], in 63.7 Å² and 206 atoms; the film is strained by −1.7% and −3.2% in the plane and +4.5% along its normal", "values": {"valence_offset_eV": -3.37, "conduction_offset_eV": 0.34, "work_of_separation_J_per_m2": 0.88, "shortest_distance_across_A": 1.96, "interface_dipole_eV": 1.14, "alignment": "straddling (type I), with the lower conduction edge in Ba₂BiSbO₆ and the higher valence edge in Ba₂BiSbO₆"}, "standard_errors": {}, "definitions": {"valence_offset_eV": "The film's valence edge less the substrate's.", "conduction_offset_eV": "The film's conduction edge less the substrate's.", "work_of_separation_J_per_m2": "The energy to part the interface into two relaxed slabs, with the film still strained.", "shortest_distance_across_A": "The shortest distance between an atom of the substrate and one of the film.", "interface_dipole_eV": "How far joining raises the film's levels against the substrate's, from where a common vacuum level puts them."}, "search": ["the learned potential PET-MAD, with D3's dispersion, relaxed 32 placings, and has a work of separation of 1.01 J/m² for this one", "Ba₂BiSbO₆(0001) is made neutral by a partly filled outer plane, and ends, before relaxing and in 2 cells of its face, in Bi, Ba₂O₆ at 1.3 Å, Sb₂ at 2.4 Å", "HfO₂ ends, before relaxing and in one cell of its face, in O₂, Hf₂ at 0.9 Å, O₂ at 1.6 Å, O₂ at 3.1 Å"], "other_endings": [], "bonding": "shortest distance across 1.96 Å (Hf–O, the film's atom first); contacts within 1.17 times their covalent radii and 0.7 Å of both atoms' shortest: Hf–O 1.6 per nm² at 1.96 Å, O–Ba 4.7 per nm² at 2.86–3.25 Å", "structure": {"cell_A": [[-3.033, 5.253, 0.0], [-9.099, -5.253, 0.0], [0.0, 0.0, 56.0]], "symbols": "Bi Ba Ba O O O O O O Sb Sb O O O O O O Ba Ba Bi Bi Ba Ba O O O O O O Sb Sb O O O O O O Ba Ba Bi Bi Ba Ba O O O O O O Sb Sb O O O O O O Ba Ba Bi Bi Ba Ba O O O O O O Sb Sb O O O O O O Ba Ba Bi O O Hf Hf O O O O Hf Hf O O O O Hf Hf O O O O Hf Hf O O O O Hf Hf O O O O Hf Hf O O O O Hf Hf O O O O Hf Hf O O O O Hf Hf O O O O Hf Hf O O O O Hf Hf O O O O Hf Hf O O O O Hf Hf O O O O Hf Hf O O O O Hf Hf O O O O Hf Hf O O O O Hf Hf O O O O Hf Hf O O O O Hf Hf O O O O Hf Hf O O O O Hf Hf O O", "substrate_atoms": 80, "positions_from_the_learned_potential_A": [[-6.0, 3.46, 7.51], [-11.79, 0.14, 8.58], [-6.41, -0.22, 8.69], [-7.52, -2.72, 8.75], [-8.94, 0.16, 8.67], [-4.63, -2.33, 8.62], [-4.8, 2.13, 8.56], [-2.55, -0.09, 8.59], [-1.92, 2.81, 8.6], [-6.06, -3.49, 9.74], [-3.05, 1.73, 9.69], [-7.53, 1.17, 10.85], [-6.2, -1.9, 10.96], [-10.37, 0.75, 10.94], [-1.51, 1.13, 10.84], [-3.39, 3.28, 10.91], [-4.29, 0.62, 10.74], [-6.06, 3.5, 11.08], [-9.16, -1.79, 10.74], [-12.13, -0.0, 12.2], [-6.08, -0.02, 12.23], [-9.1, 1.75, 13.42], [-3.03, 1.75, 13.42], [-4.57, -1.2, 13.5], [-5.78, 1.89, 13.5], [-1.78, -0.7, 13.5], [-10.64, -1.2, 13.5], [-8.81, -3.36, 13.5], [-7.85, -0.7, 13.5], [-6.07, 3.5, 14.65], [-9.1, -1.75, 14.65], [-4.53, 2.95, 15.8], [-3.32, -0.14, 15.8], [-7.32, 2.45, 15.8], [-7.56, -2.31, 15.8], [-9.39, -0.14, 15.8], [-10.35, -2.8, 15.8], [-3.03, 5.25, 15.88], [-6.07, -0.0, 15.88], [-9.1, 1.75, 17.1], [-3.03, 1.75, 17.1], [-6.07, 3.5, 18.31], [-9.1, -1.75, 18.31], [-1.54, 0.56, 18.39], [-2.75, 3.64, 18.39], [-7.85, -4.2, 18.39], [-7.6, 0.56, 18.39], [-5.78, -1.61, 18.39], [-4.82, 1.05, 18.39], [-0.0, -0.0, 19.54], [-6.07, -0.0, 19.54], [-10.59, -0.56, 20.69], [-9.39, -3.64, 20.69], [-4.28, 4.2, 20.69], [-4.53, -0.56, 20.69], [-6.35, 1.61, 20.69], [-7.32, -1.05, 20.69], [-9.1, 1.75, 20.77], [-3.03, 1.75, 20.77], [-3.1, -1.75, 22.05], [-9.12, -1.82, 22.08], [-3.07, 5.17, 23.25], [-6.07, 0.05, 23.07], [-7.81, -3.1, 23.6], [-8.99, 0.08, 23.79], [-5.12, -2.51, 23.01], [-4.62, 2.4, 23.39], [-2.98, 0.16, 23.17], [-1.83, 2.69, 23.02], [-6.05, -3.35, 24.58], [-3.0, 1.75, 24.41], [-7.22, 1.77, 25.35], [-6.44, -1.56, 25.32], [-9.91, 1.11, 26.38], [-1.43, 1.0, 25.27], [-2.99, 3.42, 25.39], [-4.24, 0.67, 25.58], [-2.43, -1.39, 25.84], [-9.35, -1.91, 25.7], [-6.13, 0.3, 26.5], [-3.23, 3.07, 48.49], [-9.17, -4.14, 48.33], [-10.22, -2.29, 47.59], [-1.13, -0.56, 47.59], [-2.22, 1.34, 46.92], [-11.17, -0.68, 46.71], [-1.2, -0.43, 45.49], [-10.12, -2.48, 45.26], [-11.21, -0.6, 44.65], [-2.12, 1.18, 44.54], [-3.21, 3.05, 43.98], [-9.09, -4.27, 43.69], [-2.19, 1.28, 42.45], [-11.08, -0.82, 42.15], [-9.14, -4.19, 41.63], [-3.1, 2.87, 41.44], [-1.16, -0.5, 40.93], [-10.05, -2.6, 40.62], [-3.17, 2.98, 39.39], [-9.03, -4.37, 39.09], [-10.12, -2.49, 38.56], [-4.08, 4.57, 38.38], [-2.14, 1.2, 37.87], [-11.03, -0.9, 37.56], [-1.12, -0.57, 36.32], [-10.01, -2.67, 36.02], [-11.1, -0.79, 35.5], [-2.03, 1.02, 35.32], [-3.12, 2.9, 34.8], [-8.98, -4.45, 34.5], [-2.12, 1.08, 33.23], [-11.05, -1.01, 32.9], [-9.0, -4.32, 32.46], [-2.97, 2.65, 32.15], [-1.04, -0.57, 31.51], [-10.03, -2.8, 31.41], [-3.12, 2.78, 30.06], [-8.73, -4.26, 29.78], [-10.01, -2.55, 29.33], [-3.77, 4.64, 29.37], [-1.93, 1.02, 28.55], [-11.0, -0.96, 28.29], [-6.26, 1.31, 48.49], [-3.1, -0.64, 48.33], [-4.16, 1.22, 47.59], [-4.16, -2.31, 47.59], [-5.25, -0.41, 46.92], [-5.1, 2.82, 46.71], [-4.24, -2.18, 45.49], [-4.05, 1.02, 45.26], [-5.14, 2.9, 44.65], [-5.16, -0.58, 44.54], [-6.24, 1.3, 43.98], [-3.03, -0.77, 43.69], [-5.22, -0.47, 42.45], [-5.01, 2.68, 42.15], [-3.07, -0.69, 41.63], [-6.13, 1.12, 41.44], [-4.19, -2.25, 40.93], [-3.99, 0.9, 40.62], [-6.2, 1.23, 39.39], [-2.96, -0.87, 39.09], [-4.05, 1.01, 38.56], [-7.12, 2.82, 38.38], [-5.17, -0.55, 37.87], [-4.97, 2.6, 37.56], [-4.15, -2.32, 36.32], [-3.95, 0.83, 36.02], [-5.03, 2.71, 35.5], [-5.06, -0.73, 35.32], [-6.15, 1.15, 34.8], [-2.92, -0.95, 34.5], [-5.04, -0.65, 33.23], [-4.94, 2.56, 32.8], [-2.96, -0.85, 32.43], [-6.0, 0.88, 32.24], [-4.14, -2.37, 31.5], [-3.81, 0.67, 31.32], [-6.1, 0.91, 30.24], [-2.76, -1.1, 29.58], [-3.93, 0.79, 29.25], [-7.03, 2.53, 29.32], [-5.03, -0.85, 28.56], [-5.24, 2.01, 28.13], [-9.29, -0.44, 48.49], [-6.13, -2.39, 48.33], [-7.19, -0.54, 47.59], [-7.19, -4.06, 47.59], [-8.28, -2.16, 46.92], [-8.13, 1.07, 46.71], [-7.27, -3.93, 45.49], [-7.09, -0.73, 45.26], [-8.17, 1.15, 44.65], [-8.19, -2.33, 44.54], [-9.27, -0.45, 43.98], [-6.06, -2.52, 43.69], [-8.25, -2.22, 42.45], [-8.05, 0.93, 42.15], [-6.1, -2.44, 41.63], [-9.17, -0.63, 41.44], [-7.22, -4.01, 40.93], [-7.02, -0.85, 40.62], [-9.24, -0.52, 39.39], [-6.0, -2.62, 39.09], [-7.09, -0.74, 38.56], [-10.15, 1.07, 38.38], [-8.2, -2.31, 37.87], [-8.0, 0.85, 37.56], [-7.19, -4.07, 36.32], [-6.98, -0.92, 36.02], [-8.07, 0.96, 35.5], [-8.1, -2.48, 35.32], [-9.18, -0.6, 34.8], [-5.95, -2.7, 34.5], [-8.2, -2.39, 33.25], [-7.89, 0.78, 32.92], [-6.0, -2.64, 32.45], [-9.09, -0.79, 32.2], [-10.11, 1.04, 31.9], [-6.91, -1.1, 31.47], [-9.08, -0.78, 30.16], [-6.1, -2.85, 29.66], [-7.06, -0.99, 29.42], [-10.01, 0.99, 28.35], [-8.21, -2.33, 28.23], [-7.87, 0.69, 28.33]], "relaxed_positions_A": [[-6.0, 3.46, 7.51], [-11.79, 0.14, 8.58], [-6.41, -0.22, 8.69], [-7.52, -2.72, 8.75], [-8.94, 0.16, 8.67], [-4.63, -2.33, 8.62], [-4.8, 2.13, 8.56], [-2.55, -0.09, 8.59], [-1.92, 2.81, 8.6], [-6.06, -3.49, 9.74], [-3.05, 1.73, 9.69], [-7.53, 1.17, 10.85], [-6.2, -1.9, 10.96], [-10.37, 0.75, 10.94], [-1.51, 1.13, 10.84], [-3.39, 3.28, 10.91], [-4.29, 0.62, 10.74], [-6.06, 3.5, 11.08], [-9.16, -1.79, 10.74], [-12.13, -0.0, 12.2], [-6.08, -0.02, 12.23], [-9.1, 1.75, 13.42], [-3.03, 1.75, 13.42], [-4.57, -1.2, 13.5], [-5.78, 1.89, 13.5], [-1.78, -0.7, 13.5], [-10.64, -1.2, 13.5], [-8.81, -3.36, 13.5], [-7.85, -0.7, 13.5], [-6.07, 3.5, 14.65], [-9.1, -1.75, 14.65], [-4.53, 2.95, 15.8], [-3.32, -0.14, 15.8], [-7.32, 2.45, 15.8], [-7.56, -2.31, 15.8], [-9.39, -0.14, 15.8], [-10.35, -2.8, 15.8], [-3.03, 5.25, 15.88], [-6.07, 0.0, 15.88], [-9.1, 1.75, 17.1], [-3.03, 1.75, 17.1], [-6.07, 3.5, 18.31], [-9.1, -1.75, 18.31], [-1.54, 0.56, 18.39], [-2.75, 3.64, 18.39], [-7.85, -4.2, 18.39], [-7.6, 0.56, 18.39], [-5.78, -1.61, 18.39], [-4.82, 1.05, 18.39], [0.0, 0.0, 19.54], [-6.07, 0.0, 19.54], [-10.59, -0.56, 20.69], [-9.39, -3.64, 20.69], [-4.28, 4.2, 20.69], [-4.53, -0.56, 20.69], [-6.35, 1.61, 20.69], [-7.32, -1.05, 20.69], [-9.1, 1.75, 20.77], [-3.03, 1.75, 20.77], [-3.09, -1.75, 22.02], [-9.14, -1.82, 22.03], [-3.07, 5.18, 23.25], [-6.08, 0.05, 23.04], [-7.83, -3.09, 23.65], [-9.01, 0.07, 23.79], [-5.12, -2.52, 23.01], [-4.61, 2.4, 23.39], [-3.0, 0.14, 23.22], [-1.82, 2.68, 23.03], [-6.06, -3.36, 24.56], [-3.01, 1.76, 24.41], [-7.22, 1.71, 25.32], [-6.38, -1.55, 25.32], [-9.89, 1.14, 26.41], [-1.45, 1.01, 25.3], [-3.0, 3.42, 25.4], [-4.26, 0.7, 25.63], [-2.46, -1.41, 25.76], [-9.35, -1.91, 25.67], [-6.13, 0.26, 26.47], [-3.22, 3.08, 48.49], [-9.16, -4.12, 48.33], [-10.21, -2.27, 47.59], [-1.12, -0.54, 47.59], [-2.21, 1.36, 46.92], [-11.16, -0.66, 46.71], [-1.19, -0.41, 45.49], [-10.11, -2.46, 45.26], [-11.2, -0.58, 44.65], [-2.11, 1.19, 44.54], [-3.2, 3.07, 43.98], [-9.08, -4.25, 43.69], [-2.18, 1.3, 42.45], [-11.07, -0.8, 42.15], [-9.13, -4.17, 41.63], [-3.09, 2.89, 41.44], [-1.15, -0.49, 40.93], [-10.04, -2.58, 40.62], [-3.16, 3.0, 39.39], [-9.02, -4.35, 39.09], [-10.11, -2.47, 38.56], [-4.07, 4.59, 38.38], [-2.13, 1.21, 37.87], [-11.02, -0.88, 37.56], [-1.11, -0.55, 36.32], [-10.0, -2.65, 36.02], [-11.09, -0.77, 35.5], [-2.02, 1.04, 35.32], [-3.11, 2.92, 34.8], [-8.97, -4.44, 34.5], [-2.11, 1.1, 33.24], [-11.02, -1.0, 32.94], [-8.99, -4.29, 32.45], [-2.96, 2.68, 32.17], [-0.99, -0.56, 31.56], [-10.01, -2.77, 31.42], [-3.09, 2.81, 30.1], [-8.74, -4.27, 29.8], [-10.0, -2.54, 29.34], [-3.78, 4.65, 29.39], [-1.95, 1.01, 28.59], [-10.98, -0.95, 28.31], [-6.25, 1.33, 48.49], [-3.09, -0.62, 48.33], [-4.15, 1.23, 47.59], [-4.15, -2.29, 47.59], [-5.24, -0.39, 46.92], [-5.09, 2.84, 46.71], [-4.23, -2.16, 45.49], [-4.05, 1.04, 45.26], [-5.13, 2.92, 44.65], [-5.15, -0.56, 44.54], [-6.23, 1.32, 43.98], [-3.02, -0.75, 43.69], [-5.21, -0.45, 42.45], [-5.01, 2.7, 42.15], [-3.06, -0.67, 41.63], [-6.12, 1.14, 41.44], [-4.18, -2.24, 40.93], [-3.98, 0.92, 40.62], [-6.19, 1.25, 39.39], [-2.95, -0.85, 39.09], [-4.04, 1.03, 38.56], [-7.11, 2.84, 38.38], [-5.16, -0.54, 37.87], [-4.96, 2.62, 37.56], [-4.14, -2.3, 36.32], [-3.94, 0.85, 36.02], [-5.03, 2.73, 35.5], [-5.06, -0.71, 35.32], [-6.14, 1.16, 34.8], [-2.91, -0.93, 34.5], [-5.04, -0.62, 33.24], [-4.93, 2.58, 32.83], [-2.94, -0.83, 32.36], [-6.0, 0.91, 32.26], [-4.15, -2.38, 31.55], [-3.84, 0.73, 31.36], [-6.1, 0.93, 30.26], [-2.74, -1.08, 29.83], [-3.95, 0.86, 29.27], [-7.02, 2.57, 29.36], [-4.98, -0.82, 28.61], [-5.21, 2.12, 28.21], [-9.28, -0.42, 48.49], [-6.12, -2.37, 48.33], [-7.18, -0.52, 47.59], [-7.18, -4.04, 47.59], [-8.27, -2.14, 46.92], [-8.12, 1.09, 46.71], [-7.26, -3.91, 45.49], [-7.08, -0.71, 45.26], [-8.16, 1.17, 44.65], [-8.18, -2.31, 44.54], [-9.26, -0.43, 43.98], [-6.05, -2.5, 43.69], [-8.25, -2.2, 42.45], [-8.04, 0.95, 42.15], [-6.09, -2.42, 41.63], [-9.16, -0.61, 41.44], [-7.21, -3.99, 40.93], [-7.01, -0.83, 40.62], [-9.23, -0.5, 39.39], [-5.99, -2.6, 39.09], [-7.08, -0.72, 38.56], [-10.14, 1.09, 38.38], [-8.19, -2.29, 37.87], [-7.99, 0.87, 37.56], [-7.18, -4.05, 36.32], [-6.97, -0.9, 36.02], [-8.06, 0.98, 35.5], [-8.09, -2.47, 35.32], [-9.18, -0.59, 34.8], [-5.94, -2.68, 34.5], [-8.19, -2.36, 33.27], [-7.89, 0.79, 32.96], [-6.0, -2.62, 32.45], [-9.08, -0.77, 32.21], [-10.1, 1.05, 31.9], [-6.92, -1.07, 31.48], [-9.08, -0.76, 30.18], [-6.09, -2.82, 29.7], [-7.05, -0.95, 29.43], [-9.99, 1.0, 28.36], [-8.2, -2.32, 28.26], [-7.87, 0.73, 28.37]], "largest_force_eV_per_A": 0.069}, "notes_on_the_results": {"warnings": ["Ba₂BiSbO₆'s bare levels, and so the dipole, are those of its partly filled plane, and may be far from a real surface's. So may the line-up, where the crystals hardly bond.", "The slab of HfO₂ carries a field, by which its levels are put 0.13 eV lower at the interface than in its middle. The values are less sure for that.", "The comparison with measurements had no search of the whole zone, and took every spin–orbit shift from r²SCAN, so it doesn't test how the edges of Ba₂BiSbO₆ are found here."]}, "run_times": ["structure search with the learned potential PET-MAD and D3 (206 atoms): 803 s on 16 vCPUs (AMD EPYC).", "r²SCAN+rVV10 potentials and edges of a bulk crystal in our DFT code, 2 runs (6 to 10 atoms): 4 to 5 s each on 16 vCPUs (AMD EPYC).", "HSE06 band edges of a bulk crystal in our DFT code, 2 runs (6 to 10 atoms): 7 to 11 s each on 16 vCPUs (AMD EPYC, Intel Xeon).", "r²SCAN+rVV10 relaxation of a slab in our DFT code, 3 runs (80 to 206 atoms): 181 to 1,912 s each on 16 vCPUs (Intel Xeon).", "r²SCAN+rVV10 single point of a slab in our DFT code, 3 runs (80 to 206 atoms): 40 to 425 s each on 16 vCPUs (AMD EPYC, Intel Xeon).", "HSE06 band edges of Ba₂BiSbO₆, at listed points and over the zone, in our DFT code (10 atoms): 13 s on 16 vCPUs (AMD EPYC).", "HSE06 band edges of Ba₂BiSbO₆ over the zone, without and with spin–orbit coupling, each started from r²SCAN, in our DFT code (10 atoms): 150 s on 16 vCPUs (Intel Xeon).", "HSE06 band edges of HfO₂, at listed points and over the zone, in our DFT code (6 atoms): 7 s on 16 vCPUs (AMD EPYC)."]}